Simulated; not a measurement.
{"material": "P4/nmm Bi₂OS₂(001) on I-42m Cu₂ZnSiTe₄(001)", "family": "junctions of semiconductors and insulators", "design": {"substrate": "Cu2ZnSiTe4", "film": "Bi2OS2", "fit": 1}, "method": "One abrupt interface between two stoichiometric slabs in vacuum, at 0 K, with the film strained to the substrate. Indices are on the axes of each space group's standard setting. Each crystal was relaxed beforehand in r²SCAN+rVV10 in VASP. The learned potential PET-MAD ranked its faces and endings, and with D3 chose the arrangement, and but for magnetic metals and some other magnets set the film's thinning and inner displacements and each slab's far face, which DFT holds as they are. r²SCAN+rVV10 in our DFT code (PAW, 480 eV, dipole correction) relaxed up to 6 Å on each side of the interface, and the same atoms of each slab alone, for up to three pairs of endings. The values are those of the pair with the highest work of separation less the cost of its two cuts, which is the potential's less what the bare slabs gain in DFT. Band edges are those of the unstrained bulk crystals in HSE06, plus any spin–orbit shift, lined up by the atoms' potentials in each slab's middle, and followed to the interface along any field there. The spin–orbit shifts of Bi₂OS₂ are HSE06's own, on that build. They're how far the whole zone's edges move, against the mean potential, when the coupling is turned on. The spin–orbit shifts of Cu₂ZnSiTe₄ are from r²SCAN in VASP.", "check_against_measurements": {"summary": "The valence offsets were compared with published measurements on 103 pairs, whatever face was measured, and the conduction offsets on 40, many of them derived from measured gaps. They were 0.91 and 0.93 eV off (root mean square). Half of the valence offsets were within 0.38 eV, but 19 missed by over 1 eV, and the worst by 3.9 eV. Sorted afterwards, those with a face that is said to be made neutral by a partly filled plane, or with a warning of a field, did no better than predicting no change, and those with a gap of over 6 eV were about 1.2 eV off. The work and the dipole are unchecked. About a fifth of the library was added after this comparison: most of its magnets, ordered alloys and semimetals, every crystal of over 24 atoms, and those with Pr, Nd or a noble gas.", "properties": {"valence offset": {"bar": "missed, with a mean error in a change of 0.92 eV, against a bar of 0.35 and 1.76 for predicting no change", "least_change_taken_as_resolved": "0.95 eV"}, "conduction offset": {"bar": "missed, with a mean error in a change of 0.70 eV, against a bar of 0.35 and 1.42 for predicting no change", "least_change_taken_as_resolved": "0.95 eV"}}}, "known_limit": "Our DFT code often warns that a k-mesh, which is shifted off Γ, lacks the crystal's symmetry. For 107 bulk crystals with that warning, the HSE06 gaps were within 0.1 eV of VASP's. Its effect on the slabs is untested.", "warnings": ["Nothing tests how far the two crystals would react in time, or whether this interface could be grown. Other faces, endings or oxygen contents can give very different values."], "caution": "Some of these results are doubtful; see the notes after them.", "substrate": {"formula": "Cu2ZnSiTe4", "space_group": "I-42m", "lattice_lengths_A": [5.952, 5.952, 11.845], "face": "(001)", "cells_in_the_ending": 1, "outer_planes_before_relaxing": "Cu, Te₂ at 1.4 Å, ZnSi at 3.0 Å (the cut goes through a plane of Cu₂, and leaves it partly filled, with Cu)", "on_the_relaxed_bare_face": "each element's outermost atom lies at a depth of 0.0 Å for Cu, 0.2 Å for Te, 1.7 Å for Zn and 1.8 Å for Si", "hse06_gap_eV": 0.88, "r2scan_rvv10_gap_without_spin_orbit_coupling_eV": 0.5, "spin_orbit_coupling_included": true, "bare_ionisation_energy_eV": 4.72, "bare_electron_affinity_eV": 3.84}, "film": {"formula": "Bi2OS2", "space_group": "P4/nmm", "lattice_lengths_A": [3.951, 3.951, 13.92], "face": "(001)", "cells_in_the_ending": 1, "outer_planes_before_relaxing": "S, Bi at 0.4 Å, S at 2.9 Å", "on_the_relaxed_bare_face": "each element's outermost atom lies at a depth of 0.0 Å for S, 0.6 Å for Bi and 5.9 Å for O", "note": "The lattice lengths are the unstrained crystal's, and the bare levels the strained film's.", "hse06_gap_eV": 0.66, "r2scan_rvv10_gap_without_spin_orbit_coupling_eV": 1.16, "spin_orbit_coupling_included": true, "bare_ionisation_energy_eV": 5.46, "bare_electron_affinity_eV": 4.8}, "fit": "5 cells of Bi₂OS₂(001) on 2 of Cu₂ZnSiTe₄(001), with [2-10] along [110], in 70.9 Å² and 164 atoms; the film is strained by −4.7% and −4.7% in the plane and +5.1% along its normal", "values": {"valence_offset_eV": null, "conduction_offset_eV": null, "work_of_separation_J_per_m2": 0.45, "shortest_distance_across_A": 2.26, "interface_dipole_eV": null, "alignment": null}, "standard_errors": {"valence_offset_eV": null, "conduction_offset_eV": null, "interface_dipole_eV": null}, "definitions": {"valence_offset_eV": "The film's valence edge less the substrate's.", "conduction_offset_eV": "The film's conduction edge less the substrate's.", "work_of_separation_J_per_m2": "The energy to part the interface into two relaxed slabs, with the film still strained.", "shortest_distance_across_A": "The shortest distance between an atom of the substrate and one of the film.", "interface_dipole_eV": "How far joining raises the film's levels against the substrate's, from where a common vacuum level puts them.", "standard_errors": "Rough allowances for tied endings, a field in a slab, charge in r²SCAN's bands or a semimetal's gap on the k-mesh. They aren't statistical, and leave out the method's own error."}, "search": ["the learned potential PET-MAD, with D3's dispersion, relaxed 32 placings, and has a work of separation of 0.45 J/m² for this one", "Cu₂ZnSiTe₄ ends, before relaxing and in one cell of its face, in Cu, Te₂ at 1.4 Å, ZnSi at 3.0 Å (the cut goes through a plane of Cu₂, and leaves it partly filled, with Cu)", "Bi₂OS₂ ends, before relaxing and in one cell of its face, in S, Bi at 0.4 Å, S at 2.9 Å"], "other_endings": [], "bonding": "shortest distance across 2.26 Å (S–Cu, the film's atom first); contacts within 1.17 times their covalent radii and 0.7 Å of both atoms' shortest: S–Cu 2.8 per nm² at 2.26–2.27 Å", "structure": {"cell_A": [[5.952, 5.952, 0.0], [-5.952, 5.952, 0.0], [0.0, 0.0, 64.0]], "symbols": "Cu Te Te Zn Si Te Te Cu Cu Te Te Zn Si Te Te Cu Cu Te Te Zn Si Te Te Cu Cu Te Te Zn Si Te Te Cu Cu Te Te Zn Si Te Te Cu Cu Te Te Zn Si Te Te Cu Cu Te Te Zn Si Te Te Cu Cu Te Te Zn Si Te Te Cu S Bi S Bi O O Bi S Bi S S Bi S Bi O O Bi S Bi S S Bi S Bi O O Bi S Bi S S Bi S Bi O O Bi S Bi S S Bi S Bi O O Bi S Bi S S Bi S Bi O O Bi S Bi S S Bi S Bi O O Bi S Bi S S Bi S Bi O O Bi S Bi S S Bi S Bi O O Bi S Bi S S Bi S Bi O O Bi S Bi S", "substrate_atoms": 64, "positions_from_the_learned_potential_A": [[2.96, 5.99, 6.66], [1.22, 4.36, 6.79], [-1.2, 7.56, 6.79], [-2.98, 8.92, 8.29], [5.95, 5.95, 8.37], [4.49, 4.51, 9.89], [-4.49, 7.39, 9.89], [-0.0, 8.93, 11.32], [2.98, 5.95, 11.32], [-1.54, 7.49, 12.75], [1.54, 4.42, 12.75], [5.95, 5.95, 14.28], [2.98, 2.98, 14.28], [1.54, 1.54, 15.82], [4.42, 4.42, 15.82], [2.98, 5.95, 17.24], [-0.0, 8.93, 17.24], [1.44, 4.51, 18.67], [-1.44, 7.39, 18.67], [2.98, 2.98, 20.21], [5.95, 5.95, 20.21], [4.51, 4.51, 21.74], [1.44, 1.44, 21.74], [-0.0, 8.93, 23.17], [2.98, 5.95, 23.17], [-1.52, 7.48, 24.57], [1.52, 4.42, 24.57], [0.0, 11.9, 26.21], [-2.97, 8.93, 26.08], [-4.28, 7.45, 27.66], [4.29, 4.44, 27.66], [0.27, 3.33, 28.61], [-2.99, 5.99, 6.66], [1.22, 10.31, 6.79], [-1.2, 1.61, 6.79], [2.97, 8.92, 8.29], [-0.0, 5.95, 8.37], [-1.46, 4.51, 9.89], [1.46, 7.39, 9.89], [-0.0, 2.98, 11.32], [-2.98, 5.95, 11.32], [4.42, 7.49, 12.75], [1.54, 10.37, 12.75], [-0.0, 5.95, 14.28], [2.98, 8.93, 14.28], [1.54, 7.49, 15.82], [-1.54, 4.42, 15.82], [-2.98, 5.95, 17.24], [-0.0, 2.98, 17.24], [1.44, 10.46, 18.67], [4.51, 7.39, 18.67], [2.98, 8.93, 20.21], [-0.0, 5.95, 20.21], [-1.44, 4.51, 21.74], [1.44, 7.39, 21.74], [-0.0, 2.98, 23.17], [-2.98, 5.95, 23.17], [-1.52, 1.53, 24.61], [1.52, 10.36, 24.61], [-0.01, 5.95, 26.16], [2.97, 8.92, 26.15], [1.69, 7.32, 27.66], [-1.7, 4.56, 27.67], [-0.3, 8.52, 28.59], [-1.86, 5.24, 57.34], [2.91, 8.81, 56.7], [2.9, 8.81, 54.19], [-1.86, 5.24, 52.74], [-1.27, 3.46, 51.43], [-3.65, 4.65, 51.43], [2.9, 8.81, 50.11], [-1.86, 5.24, 48.65], [-1.86, 5.24, 46.13], [2.9, 8.81, 45.52], [-1.86, 5.24, 42.71], [2.91, 8.82, 42.1], [2.9, 8.81, 39.58], [-1.86, 5.24, 38.12], [-1.27, 3.46, 36.8], [-3.65, 4.65, 36.8], [2.9, 8.81, 35.48], [-1.83, 5.24, 33.99], [-1.85, 5.27, 31.47], [2.94, 8.85, 31.0], [-3.05, 8.81, 57.34], [-4.24, 6.43, 56.7], [-4.24, 6.43, 54.19], [-3.05, 8.82, 52.74], [-2.46, 7.03, 51.43], [1.11, 2.27, 51.43], [-4.24, 6.43, 50.11], [-3.05, 8.81, 48.65], [-3.05, 8.81, 46.13], [-4.25, 6.43, 45.52], [-3.05, 8.82, 42.71], [-4.24, 6.43, 42.1], [-4.24, 6.43, 39.58], [-3.05, 8.82, 38.12], [-2.46, 7.03, 36.8], [1.11, 2.27, 36.8], [-4.24, 6.43, 35.48], [-3.05, 8.81, 33.99], [-3.03, 8.84, 31.48], [-4.23, 6.43, 31.08], [0.52, 10.0, 57.34], [-0.67, 7.62, 56.7], [-0.67, 7.62, 54.19], [0.52, 10.01, 52.74], [1.12, 8.22, 51.43], [-1.27, 9.41, 51.43], [-0.67, 7.62, 50.11], [0.52, 10.0, 48.65], [0.52, 10.0, 46.13], [-0.67, 7.62, 45.52], [0.52, 10.01, 42.71], [-0.67, 7.62, 42.1], [-0.67, 7.62, 39.58], [0.52, 10.01, 38.12], [1.12, 8.22, 36.8], [-1.27, 9.41, 36.8], [-0.67, 7.62, 35.48], [0.51, 9.99, 34.08], [0.55, 10.04, 31.58], [-0.67, 7.68, 30.68], [-0.67, 1.67, 57.34], [4.1, 5.24, 56.7], [4.09, 5.24, 54.19], [-0.67, 1.67, 52.74], [-0.07, 11.79, 51.43], [3.5, 7.03, 51.43], [4.09, 5.24, 50.11], [-0.67, 1.67, 48.65], [-0.67, 1.67, 46.13], [4.09, 5.24, 45.52], [-0.67, 1.67, 42.71], [4.1, 5.24, 42.1], [4.09, 5.24, 39.58], [-0.67, 1.67, 38.12], [-0.07, 11.79, 36.8], [3.5, 7.03, 36.8], [4.09, 5.24, 35.48], [-0.66, 1.69, 34.09], [-0.66, 1.7, 31.59], [4.12, 5.31, 31.14], [1.71, 6.43, 57.34], [0.52, 4.05, 56.7], [0.52, 4.05, 54.19], [1.71, 6.43, 52.74], [2.31, 4.65, 51.43], [-0.08, 5.84, 51.43], [0.52, 4.05, 50.11], [1.71, 6.43, 48.65], [1.71, 6.43, 46.13], [0.52, 4.05, 45.52], [1.71, 6.44, 42.71], [0.52, 4.05, 42.1], [0.52, 4.05, 39.58], [1.71, 6.43, 38.12], [2.31, 4.65, 36.8], [-0.08, 5.84, 36.8], [0.52, 4.05, 35.48], [1.68, 6.45, 33.98], [1.73, 6.48, 31.45], [0.57, 4.08, 30.73]], "relaxed_positions_A": [[2.96, 5.99, 6.66], [1.22, 4.36, 6.79], [-1.2, 7.56, 6.79], [-2.98, 8.92, 8.29], [5.95, 5.95, 8.37], [4.49, 4.51, 9.89], [-4.49, 7.39, 9.89], [0.0, 8.93, 11.32], [2.98, 5.95, 11.32], [-1.54, 7.49, 12.75], [1.54, 4.42, 12.75], [5.95, 5.95, 14.28], [2.98, 2.98, 14.28], [1.54, 1.54, 15.82], [4.42, 4.42, 15.82], [2.98, 5.95, 17.24], [0.0, 8.93, 17.24], [1.44, 4.51, 18.67], [-1.44, 7.39, 18.67], [2.98, 2.98, 20.21], [5.95, 5.95, 20.21], [4.51, 4.51, 21.74], [1.44, 1.44, 21.74], [0.0, 8.93, 23.17], [2.98, 5.95, 23.17], [-1.52, 7.47, 24.57], [1.52, 4.43, 24.57], [0.0, 11.9, 26.2], [-2.98, 8.93, 26.07], [-4.29, 7.46, 27.68], [4.29, 4.43, 27.68], [0.27, 3.35, 28.62], [-2.99, 5.99, 6.66], [1.22, 10.31, 6.79], [-1.2, 1.61, 6.79], [2.97, 8.92, 8.29], [-0.0, 5.95, 8.37], [-1.46, 4.51, 9.89], [1.46, 7.39, 9.89], [0.0, 2.98, 11.32], [-2.98, 5.95, 11.32], [4.42, 7.49, 12.75], [1.54, 10.37, 12.75], [0.0, 5.95, 14.28], [2.98, 8.93, 14.28], [1.54, 7.49, 15.82], [-1.54, 4.42, 15.82], [-2.98, 5.95, 17.24], [0.0, 2.98, 17.24], [1.44, 10.46, 18.67], [4.51, 7.39, 18.67], [2.98, 8.93, 20.21], [0.0, 5.95, 20.21], [-1.44, 4.51, 21.74], [1.44, 7.39, 21.74], [0.0, 2.98, 23.17], [-2.98, 5.95, 23.17], [-1.51, 1.53, 24.61], [1.52, 10.37, 24.61], [-0.01, 5.95, 26.16], [2.97, 8.92, 26.13], [1.7, 7.32, 27.68], [-1.71, 4.56, 27.68], [-0.3, 8.49, 28.6], [-1.85, 5.26, 57.34], [2.91, 8.83, 56.7], [2.91, 8.83, 54.18], [-1.85, 5.26, 52.74], [-1.26, 3.47, 51.42], [-3.64, 4.67, 51.42], [2.91, 8.83, 50.1], [-1.85, 5.26, 48.65], [-1.85, 5.26, 46.12], [2.91, 8.83, 45.52], [-1.85, 5.26, 42.7], [2.91, 8.83, 42.1], [2.91, 8.83, 39.57], [-1.85, 5.26, 38.11], [-1.26, 3.47, 36.79], [-3.64, 4.67, 36.8], [2.91, 8.83, 35.48], [-1.82, 5.26, 33.99], [-1.84, 5.26, 31.47], [2.93, 8.85, 31.04], [-3.04, 8.83, 57.34], [-4.23, 6.45, 56.7], [-4.23, 6.44, 54.18], [-3.04, 8.83, 52.74], [-2.45, 7.04, 51.42], [1.12, 2.28, 51.42], [-4.23, 6.45, 50.1], [-3.04, 8.83, 48.65], [-3.04, 8.83, 46.12], [-4.24, 6.45, 45.52], [-3.04, 8.83, 42.7], [-4.23, 6.45, 42.1], [-4.23, 6.45, 39.57], [-3.04, 8.83, 38.11], [-2.45, 7.04, 36.79], [1.12, 2.28, 36.8], [-4.23, 6.45, 35.48], [-3.04, 8.83, 33.99], [-3.03, 8.84, 31.47], [-4.24, 6.42, 31.1], [0.53, 10.02, 57.34], [-0.66, 7.64, 56.7], [-0.66, 7.63, 54.18], [0.53, 10.02, 52.74], [1.12, 8.24, 51.42], [-1.26, 9.43, 51.42], [-0.66, 7.64, 50.1], [0.53, 10.02, 48.65], [0.53, 10.02, 46.12], [-0.66, 7.64, 45.52], [0.53, 10.02, 42.7], [-0.66, 7.64, 42.1], [-0.66, 7.64, 39.57], [0.53, 10.02, 38.11], [1.12, 8.24, 36.79], [-1.26, 9.43, 36.8], [-0.66, 7.64, 35.48], [0.52, 10.01, 34.07], [0.54, 10.03, 31.57], [-0.67, 7.68, 30.69], [-0.66, 1.69, 57.34], [4.11, 5.26, 56.7], [4.1, 5.25, 54.18], [-0.66, 1.69, 52.74], [-0.07, 11.81, 51.42], [3.51, 7.05, 51.42], [4.1, 5.26, 50.1], [-0.66, 1.69, 48.65], [-0.66, 1.69, 46.12], [4.1, 5.26, 45.52], [-0.66, 1.69, 42.7], [4.11, 5.26, 42.1], [4.1, 5.26, 39.57], [-0.66, 1.69, 38.11], [-0.07, 11.81, 36.79], [3.51, 7.05, 36.8], [4.1, 5.26, 35.48], [-0.65, 1.71, 34.08], [-0.65, 1.7, 31.58], [4.12, 5.31, 31.15], [1.72, 6.45, 57.34], [0.53, 4.06, 56.7], [0.53, 4.06, 54.18], [1.72, 6.45, 52.74], [2.32, 4.66, 51.42], [-0.07, 5.86, 51.42], [0.53, 4.07, 50.1], [1.72, 6.45, 48.65], [1.72, 6.45, 46.12], [0.53, 4.07, 45.52], [1.72, 6.45, 42.7], [0.53, 4.07, 42.1], [0.53, 4.07, 39.57], [1.72, 6.45, 38.11], [2.32, 4.66, 36.79], [-0.07, 5.86, 36.8], [0.53, 4.07, 35.48], [1.69, 6.46, 33.98], [1.72, 6.48, 31.46], [0.57, 4.07, 30.74]], "largest_force_eV_per_A": 0.019}, "notes_on_the_results": {"warnings": ["Cu₂ZnSiTe₄'s bare levels, and so the dipole, are those of its partly filled plane, and may be far from a real surface's. So may the line-up, where the crystals hardly bond.", "Alone, the slab of Cu₂ZnSiTe₄ has rearranged, moving an atom of Cu by 1.2 Å. Its bare levels are that slab's, and the work is measured against it.", "The comparison with measurements had no search of the whole zone, and took every spin–orbit shift from r²SCAN, so it doesn't test how the edges of Bi₂OS₂ are found here."], "why_null": "Values of valence_offset_eV, conduction_offset_eV, interface_dipole_eV and alignment that aren't known to be sound are left out."}, "run_times": ["structure search with the learned potential PET-MAD and D3 (164 atoms): 174 s on 16 vCPUs (Intel Xeon).", "r²SCAN+rVV10 potentials and edges of a bulk crystal in our DFT code, 2 runs (8 to 10 atoms): 5 to 8 s each on 16 vCPUs (AMD EPYC).", "HSE06 band edges of a bulk crystal in our DFT code, 2 runs (8 to 10 atoms): 9 to 17 s each on 16 vCPUs (AMD EPYC).", "r²SCAN+rVV10 relaxation of a slab in our DFT code, 3 runs (64 to 164 atoms): 46 to 592 s each on 16 vCPUs (AMD EPYC, Intel Xeon).", "r²SCAN+rVV10 single point of a slab in our DFT code (164 atoms): 381 s on 60 vCPUs (Intel Xeon).", "r²SCAN+rVV10 single point of a slab in our DFT code, 2 runs (64 to 100 atoms): 111 to 129 s each on 16 vCPUs (Intel Xeon).", "HSE06 band edges of Cu₂ZnSiTe₄, at listed points and over the zone, in our DFT code (8 atoms): 28 s on 16 vCPUs (AMD EPYC).", "HSE06 band edges of Bi₂OS₂, at listed points and over the zone, in our DFT code (10 atoms): 23 s on 16 vCPUs (Intel Xeon).", "HSE06 band edges of Bi₂OS₂ over the zone, without and with spin–orbit coupling, each started from r²SCAN, in our DFT code (10 atoms): 63 s on 16 vCPUs (Intel Xeon)."]}